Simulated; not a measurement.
{"formula": "Ba2GeTe5", "space_group": "Pnma", "property": "Bader charges", "method": {"name": "r²SCAN+rVV10, with Bader's analysis of the density", "program": "our DFT code", "known_error": "In our tests on over 100 crystals, our DFT code's and VASP's mean charges of an element differed by 0.01 e in the median, and by about 0.3 e at most, in perchlorates, where our DFT code's match a calculation with all the electrons."}, "notes": ["Sites are numbered by element in the order of the structure's list, and are given only where an element's atoms differ by 0.05 e or more.", "A Bader charge is not an oxidation state: in a salt it's usually smaller, and in an alloy it also counts how the atoms share the space.", "Our own script averages the atoms' charges, and gives any maximum of the density on a bond between two like atoms of a non-metal or metalloid to those atoms.", "Electrons between the atoms, as in an electride, count as an atom's unless the density has a maximum there.", "The values leave out spin–orbit coupling."], "caution": "The crystal's structure or ground state is in some doubt; see the notes after the results.", "structure": {"cell": {"a": 6.809, "b": 23.902, "c": 6.974}, "sites": [["Ba", "8d", 0.007, 0.101, 0.0128], ["Ge", "4c", 0.3991, 0.25, 0.0966], ["Te", "4c", 0.0085, 0.25, 0.0393], ["Te", "8d", 0.0086, 0.1519, 0.5189], ["Te", "8d", 0.1449, 0.0037, 0.6429]], "relaxed_in": "r²SCAN+rVV10", "starting_structure": "a guess, made by putting other elements into another crystal's structure, and relaxing or resizing it with learned potentials"}, "values": {"mean_charges_e": {"Ba": 1.4, "Ge": 0.43, "Te": -0.64}, "charges_of_unlike_sites_e": {"Te1": -0.44, "Te2": -0.75, "Te3": -0.64}, "mean_basin_volumes_Å3": {"Ba": 28.1, "Ge": 20.6, "Te": 41.4}}, "ground_state": {"method": "r²SCAN+rVV10", "program": "our DFT code", "energy_above_hull_meV_per_atom": 0, "magnetic_order": "none"}, "notes_on_the_results": {"notes": ["The remaining notes are on the crystal's structure and ground state.", "The ground state's bands, in r²SCAN+rVV10, touch or overlap only slightly, and that functional can close a real gap."]}, "run_times": {"this_property": ["Our DFT code, r²SCAN+rVV10 single point with Bader charges (32 atoms, 100 k-points): 83 s on 16 vCPUs (AMD EPYC)."]}}